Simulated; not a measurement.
{"formula": "FrTlCuF6", "space_group": "Imma", "property": "band gap", "method": {"name": "HSE06, without phonons or spin–orbit coupling, but for the values that name the coupling", "program": "dft", "known_error": "In our tests on 44 magnetic insulators of 3d metals, HSE06 missed the measured gap, mostly an edge of absorption, by 0.7 eV on average, and was usually too wide."}, "notes": ["Whether the gap is direct is judged in the zone of the magnetic cell, which is twice as large as the crystal's primitive cell and folds its bands.", "Excitations within a partly filled d shell can absorb light far below this gap.", "That is with the moments along c, and is only an estimate, since a magnet's band edges may be other states in the two methods.", "The remaining notes are on the crystal's structure and ground state.", "Nearly all the compounds of Fr from which the hull is built are copies of like elements' compounds, so a missing competing phase is likelier than usual.", "r²SCAN can choose the wrong magnetic order, or give one to a crystal that really has none."], "values": {"band_gap_eV": 3.1, "gap_type": "direct", "least_direct_gap_eV": 3.1, "band_gap_with_spin_orbit_eV": 3.1, "sizes_of_the_largest_moments_within_atomic_spheres_μB": {"Cu": 0.83}}, "structure": {"cell": {"a": 7.319, "b": 8.044, "c": 10.953}, "sites": [["Fr", "4e", 0, 0.25, 0.5945], ["Tl", "4a", 0, 0, 0], ["Cu", "4c", 0.25, 0.25, 0.25], ["F", "4e", 0, 0.25, 0.285], ["F", "4e", 0, 0.25, 0.9096], ["F", "16j", 0.2217, 0.0676, 0.1183]], "relaxed_in": "r²SCAN", "starting_structure": "a guess, made by putting other elements into another crystal's structure, with its cell estimated from like compounds, by learned potentials and a fit to DFT's volumes"}, "ground_state": {"method": "r²SCAN", "program": "dft", "energy_above_hull_meV_per_atom": 0, "band_gap_eV": 0.74, "band_gap_with_spin_orbit_eV": 0.74, "magnetic_order": "antiferromagnetic"}, "notes_on_the_results": {"notes": ["Spin–orbit coupling doesn't change the gap in r²SCAN on this structure, and so is taken not to change HSE06's."]}, "run_times": {"this_property": ["HSE06 single point (36 atoms, 8 k-points, spin-polarised): 48 s on 32 vCPUs (Intel Xeon)."]}}